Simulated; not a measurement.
{"formula": "Bi2RuO6", "space_group": "C2/m", "property": "a calculation that gave no result", "of": {"calculation": "a slab", "settings": {"faces": 3, "most_electrons": 3000, "hybrid_electrons": 1200, "states": true, "thickness": 12, "hybrid": true}, "face": "(1 0 1)"}, "method": {"name": "a slab, for the crystal as relaxed in r²SCAN", "program": "dft"}, "notes": ["The remaining notes are on the crystal's structure and ground state.", "The magnetic orders were compared without spin–orbit coupling, which is strong on Ru, and can change which is lowest.", "r²SCAN can choose the wrong magnetic order, or give one to a crystal that really has none."], "caution": "The crystal's structure or ground state is in some doubt; see the notes after the results.", "structure": {"cell": {"a": 15.847, "b": 3.809, "c": 8.065, "beta": 102.05}, "sites": [["Bi", "4i", 0.1628, 0, 0.0709], ["Bi", "4i", 0.1771, 0, 0.6066], ["Ru", "4i", 0.4977, 0, 0.2951], ["O", "4i", 0.0045, 0, 0.7016], ["O", "4i", 0.2312, 0, 0.3635], ["O", "4i", 0.2549, 0, 0.8827], ["O", "4i", 0.3887, 0, 0.1691], ["O", "4i", 0.4258, 0, 0.8362], ["O", "4i", 0.4222, 0, 0.4892]], "relaxed_in": "r²SCAN", "starting_structure": "a guess, made by putting other elements into another crystal's structure, and relaxing or resizing it with learned potentials"}, "ground_state": {"method": "r²SCAN", "program": "dft", "energy_above_hull_meV_per_atom": 0, "magnetic_order": "antiferromagnetic"}, "notes_on_the_results": {"notes": ["The slab of (1 0 1) gave no values. A run needed more time or memory than it was given.", "The remaining notes are on the crystal's structure and ground state.", "The ground state's band edges weren't searched for again with spin–orbit coupling, so its gap with that may be too wide.", "Without a U, the gap in r²SCAN of a compound with moments on an open d shell can be several times too narrow."]}, "run_times": {"this_calculation": ["The learned potential PET-OMat, first guess at the structure, which DFT may not use (36 atoms): 11 s on 4 vCPUs (AMD EPYC).", "The learned potential PET-OMat, screening and relaxations of candidate slabs, 5 runs: from 9 s (at most 96 atoms) to 9.5 min (at most 200 atoms, 7 faces) on 16 vCPUs, summing to 20 min.", "r²SCAN relaxation in a fixed cell, 6 runs (spin-polarised, cell with vacuum): from 2.0 min (72 atoms, 9 k-points, 10 steps) to 8.6 min (108 atoms, 20 k-points, 10 steps) on 16 vCPUs (AMD EPYC), summing to 25 min.", "r²SCAN single point, 8 runs (spin-polarised): from 23 s (36 atoms, 72 k-points) to 3.4 min (108 atoms, 16 k-points, cell with vacuum) on 16 vCPUs (AMD EPYC), summing to 11 min.", "r²SCAN single point (108 atoms, 48 k-points, spin-polarised, cell with vacuum): 5.7 min on 32 vCPUs (AMD EPYC).", "HSE06 single point with band energies (36 atoms, 18 k-points, bands at 6 k-points, spin-polarised): 62 s on 32 vCPUs (AMD EPYC).", "r²SCAN single point with band energies, 3 runs (spin-polarised): from 10 s (36 atoms, 18 k-points, bands at 1 k-point) to 5.3 min (108 atoms, 16 k-points, bands at 20 k-points, cell with vacuum) on 16 vCPUs (AMD EPYC), summing to 5.8 min.", "HSE06 single point, 2 runs (72 atoms, 6 k-points, spin-polarised, cell with vacuum): 70 min to 2.0 h each on 32 vCPUs (AMD EPYC).", "r²SCAN relaxation in a fixed cell, with its SCF unconverged, 2 runs (144 atoms, 6 k-points, spin-polarised, cell with vacuum): 4.3 h (4 steps) and 9.4 h (5 steps) on 16 vCPUs (AMD EPYC).", "r²SCAN relaxation in a fixed cell, out of memory (144 atoms, 6 k-points, spin-polarised, cell with vacuum): 5 s on 32 vCPUs (AMD EPYC).", "Together these used 342 vCPU-hours."]}}